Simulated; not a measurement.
{"material": "amorphous Si₅₇Sr₂₆Mg₁₇ oxide", "family": "silicate, aluminate and oxynitride glasses", "design": {"Al": 0, "Mg": 17, "Sr": 26, "La": 0, "Y": 0, "Sc": 0, "Ta": 0, "Ti": 0, "nitrogen": 0}, "nominal_atomic_percent": {"Si": 22.18, "Sr": 10.12, "Mg": 6.62, "O": 61.09}, "method": "One small cell of this glass, which a learned potential quenched from the melt. r²SCAN in the DFT code relaxed the atoms without spin, in a cell whose volume the potential had set, and HSE06 was run on the result. A gap lies between a cell's highest filled and lowest empty levels at Γ, so tail and defect states count. The formation energy is from the elements' crystals and O₂ and N₂ molecules, with no correction. The quench is many orders of magnitude faster than any real melt's, and the glass has no hydrogen or pores, so a deposited film may be denser or lighter. This composition may crystallise or unmix when it is really melted.", "check_against_measurements": "None of these values has been checked against measurements.", "atoms_in_the_cell": {"Mg": 6, "O": 48, "Si": 17, "Sr": 8}, "shows_crystalline_order": false, "formation_energy_ev_per_atom": -3.041, "r2scan_gap_ev": 4.422, "hse06_gap_ev": 5.472, "relaxation": {"converged": true, "steps": 7, "energy_change_ev": -0.084, "largest_force_left_ev_per_angstrom": 0.03}, "structure_from_the_learned_potential": {"cubic_cell_side_angstrom": 10.413, "positions_angstrom": {"Mg": [[5.939, 3.394, 3.111], [0.091, 4.333, 10.379], [5.487, 8.164, 7.108], [7.458, 0.25, 5.224], [9.003, 3.726, 3.301], [0.025, 0.682, 1.211]], "O": [[8.842, 3.127, 10.093], [8.004, 6.431, 4.08], [4.425, 3.875, 9.959], [3.219, 6.173, 0.412], [4.632, 9.647, 8.153], [8.497, 0.794, 0.829], [3.256, 5.05, 6.234], [5.765, 0.137, 4.168], [0.099, 7.459, 4.057], [7.319, 7.48, 8.103], [9.966, 6.227, 10.045], [4.236, 1.185, 9.838], [10.33, 2.145, 2.84], [7.332, 8.881, 6.032], [5.895, 5.398, 2.756], [2.496, 5.018, 8.635], [9.384, 7.823, 1.683], [9.297, 6.978, 6.282], [5.578, 5.954, 5.286], [7.368, 3.453, 4.787], [2.147, 7.259, 7.349], [4.19, 8.903, 5.429], [7.592, 2.972, 2.111], [8.044, 3.464, 7.519], [9.48, 5.048, 1.812], [10.285, 9.936, 3.098], [3.284, 9.226, 0.15], [0.154, 3.54, 8.371], [5.632, 3.865, 6.776], [1.515, 1.181, 4.696], [1.543, 8.378, 1.91], [9.447, 9.059, 7.786], [1.999, 0.583, 1.676], [7.469, 6.563, 0.489], [4.71, 2.496, 1.779], [6.503, 2.39, 10.183], [6.638, 1.477, 6.491], [9.249, 0.958, 5.042], [5.81, 9.427, 0.126], [1.271, 0.126, 7.518], [9.252, 1.178, 8.267], [4.361, 3.5, 4.485], [10.08, 4.863, 4.76], [3.844, 9.232, 2.754], [4.671, 6.517, 7.95], [0.152, 9.948, 9.923], [1.9, 3.843, 0.549], [5.876, 7.904, 3.533]], "Si": [[7.84, 2.238, 0.726], [3.186, 6.074, 7.567], [8.338, 8.095, 7.017], [4.931, 2.439, 0.204], [9.183, 2.772, 8.492], [2.69, 9.574, 1.654], [4.944, 9.194, 4.015], [4.562, 9.978, 9.717], [6.384, 6.375, 3.913], [0.106, 8.362, 2.7], [7.005, 3.008, 6.278], [3.005, 4.728, 10.185], [0.042, 0.991, 4.008], [10.351, 10.355, 8.359], [9.472, 6.341, 4.788], [4.705, 4.589, 5.611], [8.996, 6.315, 0.955]], "Sr": [[1.097, 3.481, 6.231], [5.173, 7.258, 1.167], [2.503, 2.708, 2.703], [8.072, 9.027, 10.114], [6.614, 5.25, 8.867], [1.432, 7.677, 9.668], [1.669, 8.942, 5.802], [4.349, 0.905, 6.361]]}}, "structure_relaxed_by_dft": {"cubic_cell_side_angstrom": 10.413, "positions_angstrom": {"Mg": [[5.942, 3.401, 3.093], [0.108, 4.364, 10.38], [5.479, 8.142, 7.111], [7.45, 0.25, 5.186], [8.984, 3.746, 3.291], [0.04, 0.697, 1.203]], "O": [[8.834, 3.149, 10.096], [7.992, 6.451, 4.071], [4.451, 3.851, 9.963], [3.247, 6.15, 0.346], [4.585, 9.593, 8.177], [8.526, 0.809, 0.83], [3.274, 5.046, 6.189], [5.727, 0.139, 4.201], [0.087, 7.473, 4.049], [7.311, 7.491, 8.099], [9.984, 6.256, 10.06], [4.22, 1.165, 9.85], [10.33, 2.159, 2.837], [7.308, 8.9, 6.029], [5.901, 5.402, 2.754], [2.528, 4.944, 8.596], [9.381, 7.839, 1.679], [9.287, 7.019, 6.273], [5.596, 5.95, 5.287], [7.379, 3.468, 4.789], [2.119, 7.191, 7.332], [4.168, 8.876, 5.444], [7.588, 2.986, 2.1], [8.054, 3.455, 7.508], [9.495, 5.061, 1.825], [10.303, 9.952, 3.095], [3.279, 9.21, 0.18], [0.136, 3.599, 8.374], [5.628, 3.844, 6.775], [1.503, 1.224, 4.709], [1.543, 8.372, 1.929], [9.419, 9.089, 7.788], [1.996, 0.583, 1.685], [7.478, 6.55, 0.491], [4.712, 2.48, 1.783], [6.5, 2.313, 10.195], [6.643, 1.465, 6.482], [9.242, 0.95, 5.029], [5.81, 9.425, 0.137], [1.293, 0.048, 7.526], [9.323, 1.213, 8.269], [4.392, 3.509, 4.453], [10.057, 4.894, 4.759], [3.826, 9.254, 2.786], [4.667, 6.5, 7.94], [0.155, 9.949, 9.928], [1.912, 3.828, 0.531], [5.855, 7.903, 3.544]], "Si": [[7.838, 2.237, 0.727], [3.187, 6.03, 7.546], [8.318, 8.128, 7.015], [4.933, 2.412, 0.212], [9.19, 2.796, 8.503], [2.682, 9.576, 1.676], [4.929, 9.188, 4.036], [4.552, 9.964, 9.741], [6.374, 6.378, 3.908], [0.093, 8.386, 2.696], [7.009, 2.998, 6.278], [3.024, 4.691, 10.156], [0.04, 1.021, 4.014], [10.368, 10.353, 8.365], [9.447, 6.373, 4.787], [4.735, 4.579, 5.592], [9.008, 6.321, 0.958]], "Sr": [[1.075, 3.589, 6.248], [5.166, 7.24, 1.179], [2.519, 2.699, 2.724], [8.068, 9.04, 10.134], [6.634, 5.254, 8.852], [1.459, 7.697, 9.653], [1.641, 8.905, 5.795], [4.358, 0.863, 6.413]]}}, "run_times": ["a learned potential's quench at 7 K/ps in LAMMPS, 4 melts to a run, 4 runs (401 atoms): 4,069 to 4,183 s each on 4 vCPUs (AMD EPYC).", "a learned potential's quench of 6 small cells in LAMMPS (80 atoms): 254 s on 4 vCPUs (AMD EPYC).", "r²SCAN relaxation, 6 runs (79 to 80 atoms): 44 to 67 s each on 16 vCPUs (Intel Xeon).", "r²SCAN single point, 6 runs (79 to 80 atoms): 5 to 21 s each on 16 vCPUs (AMD EPYC, Intel Xeon).", "HSE06 single point, 6 runs (79 to 80 atoms): 18 to 44 s each on 16 vCPUs (Intel Xeon)."]}